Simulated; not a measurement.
{"series": "Pairs of C on a site of O with a defect on a site of O in polar orthorhombic HfO2, at the charge 0", "what_changes": "the partner", "about": "These values are gathered from the members' own records, and the series may have further members that aren't given here. A pair of members is compared in the methods that have both. The methods disagree on it if two put it in opposite orders, each by more than any stated margin, and it's otherwise too close to tell if one is within that margin. Signs are counted likewise. A percentage is null where the mean size is within the margin. Agreement between methods doesn't show that they're right.", "quantities": [{"quantity": "the relaxation volume, in Å³", "methods_and_checks": ["Plane-wave PAW DFT, from supercells' stresses, with each method on its own lattice. Against measurements, and as a share of their mean size, HSE06 missed the volumes of 12 dopants in Si, Ge, GaAs and diamond by 20% on average, the pressure shifts of 16 levels in Si, Ge, GaAs and InP by 19%, and the traceless dipoles of 6 defects in Si and diamond by 26%, with every clear sign right. Most of those levels' shifts are largely the band's own. No other host was checked, and so no oxide or nitride."], "members": [{"member": "C on a site of O", "HSE06": 6.9, "DD-r²SCAN": 6.8, "r²SCAN": 6.7}, {"member": "N on a site of O", "HSE06": 3.2, "DD-r²SCAN": 3.0, "r²SCAN": 3.0}, {"member": "a vacancy of O", "HSE06": 4.3, "DD-r²SCAN": 4.7, "r²SCAN": 4.7}], "agreement": {"margin": 0.7, "all methods": {"on_each_member's_sign": {"agree": 3, "disagree": 0}, "on_each_pair's_order": {"agree": 3, "disagree": 0}}, "DD-r²SCAN against HSE06": {"on_each_member's_sign": {"agree": 3, "disagree": 0}, "on_each_pair's_order": {"agree": 3, "disagree": 0}, "mean_difference": 0.0333, "mean_absolute_difference_as_percent_of_the_mean_size": 4.9, "mean_absolute_difference_in_changes_between_members_as_percent_of_their_mean_size": 16.2}, "r²SCAN against HSE06": {"on_each_member's_sign": {"agree": 3, "disagree": 0}, "on_each_pair's_order": {"agree": 3, "disagree": 0}, "mean_difference": 0.0, "mean_absolute_difference_as_percent_of_the_mean_size": 5.6, "mean_absolute_difference_in_changes_between_members_as_percent_of_their_mean_size": 16.2}}}]}